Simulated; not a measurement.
{"material": "I4/mmm Ca₄Sb₂O(001) on P31c Si₃N₄(10-10)", "family": "junctions of semiconductors and insulators", "design": {"substrate": "Si3N4 P31c", "film": "Ca4Sb2O", "fit": 1}, "method": "One abrupt interface between two stoichiometric slabs in vacuum, at 0 K, with the film strained to the substrate. Indices are on the axes of each space group's standard setting. Each crystal was relaxed beforehand in r²SCAN+rVV10 in VASP. The learned potential PET-MAD ranked its faces and endings, and with D3 chose the arrangement, and but for magnetic metals and some other magnets set the film's thinning and inner displacements and each slab's far face, which DFT holds as they are. r²SCAN+rVV10 in our DFT code (PAW, 480 eV, dipole correction) relaxed up to 6 Å on each side of the interface, and the same atoms of each slab alone, for up to three pairs of endings. The values are those of the pair with the highest work of separation less the cost of its two cuts, which is the potential's less what the bare slabs gain in DFT. Band edges are those of the unstrained bulk crystals in HSE06, plus any spin–orbit shift from r²SCAN in VASP, lined up by the atoms' potentials in each slab's middle, and followed to the interface along any field there.", "check_against_measurements": {"summary": "The valence offsets were compared with published measurements on 103 pairs, whatever face was measured, and the conduction offsets on 40, many of them derived from measured gaps. They were 0.91 and 0.93 eV off (root mean square). Half of the valence offsets were within 0.38 eV, but 19 missed by over 1 eV, and the worst by 3.9 eV. Sorted afterwards, those with a face that is said to be made neutral by a partly filled plane, or with a warning of a field, did no better than predicting no change, and those with a gap of over 6 eV were about 1.2 eV off. The work and the dipole are unchecked. About a fifth of the library was added after this comparison: most of its magnets, ordered alloys and semimetals, every crystal of over 24 atoms, and those with Pr, Nd or a noble gas.", "properties": {"valence offset": {"bar": "missed, with a mean error in a change of 0.92 eV, against a bar of 0.35 and 1.76 for predicting no change", "least_change_taken_as_resolved": "0.95 eV"}, "conduction offset": {"bar": "missed, with a mean error in a change of 0.70 eV, against a bar of 0.35 and 1.42 for predicting no change", "least_change_taken_as_resolved": "0.95 eV"}}}, "known_limit": "Our DFT code often warns that a k-mesh, which is shifted off Γ, lacks the crystal's symmetry. For 107 bulk crystals with that warning, the HSE06 gaps were within 0.1 eV of VASP's. Its effect on the slabs is untested.", "warnings": ["Only those faces of Si₃N₄ that have small cells were tried, so it may have one of lower energy.", "Nothing tests how far the two crystals would react in time, or whether this interface could be grown. Other faces, endings or oxygen contents can give very different values."], "caution": "Some of these results are doubtful; see the notes after them.", "substrate": {"formula": "Si3N4", "space_group": "P31c", "lattice_lengths_A": [7.744, 7.744, 5.614], "face": "(10-10)", "cells_in_the_ending": 1, "outer_planes_before_relaxing": "Si, SiN at 0.7 Å, N₄ at 1.2 Å, Si at 1.7 Å (the cut goes through a plane of Si₂, and leaves it partly filled, with Si)", "on_the_relaxed_bare_face": "each element's outermost atom lies at a depth of 0.0 Å for Si and 0.1 Å for N", "hse06_gap_eV": 6.14, "r2scan_rvv10_gap_without_spin_orbit_coupling_eV": 5.31, "spin_orbit_coupling_included": false, "bare_ionisation_energy_eV": 6.66, "bare_electron_affinity_eV": 0.52}, "film": {"formula": "Ca4Sb2O", "space_group": "I4/mmm", "lattice_lengths_A": [4.679, 4.679, 16.253], "face": "(001)", "cells_in_the_ending": 1, "outer_planes_before_relaxing": "Ca, Sb at 0.4 Å, Ca₂O at 2.7 Å", "on_the_relaxed_bare_face": "each element's outermost atom lies at a depth of 0.0 Å for Ca, 0.2 Å for Sb and 2.5 Å for O", "note": "The lattice lengths are the unstrained crystal's, and the bare levels the strained film's.", "hse06_gap_eV": 1.36, "r2scan_rvv10_gap_without_spin_orbit_coupling_eV": 1.24, "spin_orbit_coupling_included": true, "bare_ionisation_energy_eV": 4.02, "bare_electron_affinity_eV": 2.65}, "fit": "6 cells of Ca₄Sb₂O(001) on 3 of Si₃N₄(10-10), with [010] along [1-213], in 130.4 Å² and 378 atoms; the film is strained by +2.5% and −3.1% in the plane and +0.4% along its normal", "values": {"valence_offset_eV": 2.28, "conduction_offset_eV": -2.5, "work_of_separation_J_per_m2": 1.85, "shortest_distance_across_A": 2.26, "interface_dipole_eV": -0.37, "alignment": "straddling (type I), with the lower conduction edge in Ca₄Sb₂O and the higher valence edge in Ca₄Sb₂O"}, "standard_errors": {}, "definitions": {"valence_offset_eV": "The film's valence edge less the substrate's.", "conduction_offset_eV": "The film's conduction edge less the substrate's.", "work_of_separation_J_per_m2": "The energy to part the interface into two relaxed slabs, with the film still strained.", "shortest_distance_across_A": "The shortest distance between an atom of the substrate and one of the film.", "interface_dipole_eV": "How far joining raises the film's levels against the substrate's, from where a common vacuum level puts them."}, "search": ["the learned potential PET-MAD, with D3's dispersion, relaxed 32 placings of 2 pairs of endings, and has a work of separation of 1.99 J/m² for this one", "Si₃N₄ ends, before relaxing and in one cell of its face, in Si, SiN at 0.7 Å, N₄ at 1.2 Å, Si at 1.7 Å (the cut goes through a plane of Si₂, and leaves it partly filled, with Si)", "Ca₄Sb₂O ends, before relaxing and in one cell of its face, in Ca, Sb at 0.4 Å, Ca₂O at 2.7 Å"], "other_endings": ["in the same DFT with Si₃N₄ ending in N₂, Si₂N at 0.5 Å, Si at 1.1 Å, Si at 1.7 Å (the cut goes through a plane of N₄, and leaves it partly filled, with N₂), which ranks 1.14 J/m² behind: valence offset +2.11 eV, conduction offset −2.67 eV, dipole −2.32 eV and work of separation 0.94 J/m², with a bare ionisation energy of 8.44 eV for Si₃N₄ and Ca–N nearest across (its joined cell's furthest atom, of Ca, moved 1.16 Å; less sure, for a field in a slab, next to no gap in the joined cell, a rearranged bare slab and the start of a reaction or of mixing)"], "bonding": "shortest distance across 2.26 Å (Ca–N, the film's atom first); contacts within 1.17 times their covalent radii and 0.7 Å of both atoms' shortest: Ca–N 8.4 per nm² at 2.26–2.89 Å, Sb–Si 3.8 per nm² at 2.49–2.67 Å, Ca–Si 3.1 per nm² at 2.98–3.10 Å", "structure": {"cell_A": [[5.614, 7.744, 0.0], [-11.227, 7.744, 0.0], [0.0, 0.0, 56.0]], "symbols": "Si Si N N N N N Si Si Si Si N N N N N N Si Si Si Si N N N N N Si Si Si Si N N N N N Si Si Si Si N N N N N N Si Si Si Si N N N N N Si Si Si Si N N N N N Si Si Si Si N N N N N N Si Si Si Si N N N N N Si Si Si Si N N N N N Si Si Si Si N N N N N N Si Si Si Si N N N N N Si Si Si Si N N N N N Si Si Si Si N N N N N N Si Si Si Si N N N N N Si Si Si Si N N N N N Si Si Si Si N N N N N N Si Si Si Si N N N N N Si Si Si Si N N N N N Si Si Si Si N N N N N N Si Si Si Si N N N N N Si Si Si Si N N N N N Si Si Si Si N N N N N N Si Si Si Si N N N N N Si Si Si Si N N N N N Si Si Si Si N N N N N N Si Si Si Si N N N N N Si Si Ca Sb Ca Ca O Sb Ca Ca Sb Ca Ca O Sb Ca Ca Sb Ca Ca O Sb Ca Ca Sb Ca Ca O Sb Ca Ca Sb Ca Ca O Sb Ca Ca Sb Ca Ca O Sb Ca Ca Sb Ca Ca O Sb Ca Ca Sb Ca Ca O Sb Ca Ca Sb Ca Ca O Sb Ca Ca Sb Ca Ca O Sb Ca Ca Sb Ca Ca O Sb Ca Ca Sb Ca Ca O Sb Ca Ca Sb Ca Ca O Sb Ca Ca Sb Ca Ca O Sb Ca Ca Sb Ca Ca O Sb Ca Ca Sb Ca Ca O Sb Ca Ca Sb Ca Ca O Sb Ca Ca Sb Ca Ca O Sb Ca", "substrate_atoms": 252, "positions_from_the_learned_potential_A": [[-0.04, 8.5, 6.7], [-2.97, 10.08, 7.32], [-4.02, 8.8, 6.84], [-1.34, 9.38, 7.17], [-3.43, 11.58, 6.98], [-5.53, 14.63, 7.19], [-8.28, 6.31, 7.55], [-9.55, 7.31, 7.8], [-6.77, 6.42, 8.31], [-1.21, 9.33, 8.99], [-2.96, 12.46, 8.29], [-6.88, 4.86, 8.99], [-2.72, 10.05, 9.14], [-9.64, 7.73, 9.47], [-6.77, 7.7, 9.49], [-5.45, 10.17, 9.48], [-4.15, 12.72, 9.61], [-5.64, 4.11, 9.92], [-4.01, 9.36, 10.0], [-4.0, 14.16, 10.56], [-6.79, 7.4, 11.16], [-5.39, 14.25, 11.58], [-8.21, 6.5, 11.55], [-0.32, 11.62, 11.65], [-4.08, 9.43, 11.72], [-1.28, 8.9, 12.03], [-0.0, 10.05, 12.3], [-5.61, 5.22, 12.68], [-2.81, 9.09, 12.85], [-8.42, 6.17, 13.23], [-4.08, 12.77, 13.5], [-6.89, 5.56, 13.81], [-8.74, 7.74, 13.88], [-5.4, 10.41, 13.99], [-2.59, 10.37, 14.01], [-3.97, 11.3, 14.42], [-1.17, 10.3, 15.0], [-6.78, 5.5, 15.54], [-2.81, 7.97, 15.57], [-1.28, 8.77, 15.81], [-8.2, 6.32, 16.1], [-3.97, 11.62, 16.12], [-1.16, 11.62, 16.12], [-5.4, 14.07, 16.14], [-4.08, 8.77, 16.43], [-0.0, 7.97, 16.67], [-3.97, 13.24, 16.7], [-3.97, 10.3, 17.24], [-1.17, 11.3, 17.82], [-5.4, 10.37, 18.23], [-2.59, 10.41, 18.25], [-0.32, 7.74, 18.36], [-4.08, 13.3, 18.43], [-6.89, 5.03, 18.74], [-5.61, 6.17, 19.01], [-0.0, 9.09, 19.39], [-2.81, 12.97, 19.56], [-2.81, 10.05, 19.94], [-4.08, 8.9, 20.21], [-1.27, 9.44, 20.5], [-3.14, 11.62, 20.62], [-5.39, 14.28, 20.7], [-8.2, 6.49, 20.71], [-9.58, 7.43, 21.13], [-6.77, 6.37, 21.68], [-1.14, 9.38, 22.22], [-2.83, 11.84, 22.32], [-6.89, 4.87, 22.57], [-2.57, 10.17, 22.79], [-3.95, 7.68, 22.76], [-1.16, 7.75, 22.75], [-5.41, 10.04, 23.07], [-3.99, 12.68, 23.3], [-5.65, 4.05, 23.52], [-3.9, 9.28, 23.34], [-3.92, 14.27, 24.01], [-6.74, 7.38, 24.4], [-5.48, 14.1, 24.72], [-8.29, 6.91, 25.15], [-0.35, 11.46, 25.16], [-4.08, 9.29, 25.13], [-1.33, 8.63, 25.52], [-0.17, 9.92, 25.82], [-2.99, 8.14, 25.87], [-5.66, 8.5, 6.7], [-8.59, 10.08, 7.32], [-9.63, 8.8, 6.84], [-6.95, 9.38, 7.17], [2.19, 3.83, 6.98], [0.08, 6.88, 7.19], [2.95, 6.31, 7.55], [1.68, 7.31, 7.8], [4.45, 6.42, 8.31], [-6.82, 9.33, 8.99], [2.66, 4.72, 8.29], [-6.88, 12.6, 8.99], [-8.33, 10.05, 9.14], [1.59, 7.73, 9.47], [4.46, 7.7, 9.49], [0.17, 2.43, 9.48], [1.47, 4.97, 9.61], [-5.64, 11.85, 9.92], [-9.63, 9.36, 10.0], [1.62, 6.41, 10.56], [4.44, 7.4, 11.16], [0.22, 6.51, 11.58], [3.02, 6.5, 11.55], [-5.93, 11.62, 11.65], [-9.7, 9.43, 11.72], [-6.89, 8.9, 12.03], [-5.61, 10.05, 12.3], [-5.61, 12.97, 12.68], [-8.42, 9.09, 12.85], [2.81, 6.17, 13.23], [1.53, 5.03, 13.5], [-6.89, 13.3, 13.81], [2.49, 7.74, 13.88], [0.22, 2.66, 13.99], [-8.2, 10.37, 14.01], [1.64, 3.56, 14.42], [-6.78, 10.3, 15.0], [-6.78, 13.24, 15.54], [-8.42, 7.97, 15.57], [-6.89, 8.77, 15.81], [3.02, 6.32, 16.1], [1.64, 3.87, 16.12], [-6.78, 11.62, 16.12], [0.22, 6.32, 16.14], [-9.7, 8.77, 16.43], [-5.61, 7.97, 16.67], [1.64, 5.5, 16.7], [1.64, 2.56, 17.24], [-6.78, 11.3, 17.82], [0.22, 2.63, 18.23], [-8.2, 10.41, 18.25], [-5.93, 7.74, 18.36], [1.53, 5.56, 18.43], [-6.89, 12.77, 18.74], [-5.61, 13.92, 19.01], [-5.61, 9.09, 19.39], [2.81, 5.22, 19.56], [-8.42, 10.05, 19.94], [-9.7, 8.9, 20.21], [-6.87, 9.47, 20.52], [2.53, 3.89, 20.63], [0.24, 6.52, 20.69], [3.03, 6.51, 20.7], [1.65, 7.43, 21.13], [4.44, 6.48, 21.7], [-6.77, 9.36, 22.24], [2.85, 4.12, 22.33], [-6.9, 12.77, 22.66], [-8.18, 10.21, 22.83], [-9.57, 7.79, 22.82], [-6.82, 7.71, 22.73], [0.25, 2.52, 22.75], [1.57, 4.87, 23.26], [-5.67, 12.52, 23.89], [-9.61, 9.42, 23.35], [1.6, 6.43, 24.02], [4.51, 7.44, 24.46], [0.23, 6.52, 24.96], [2.97, 6.81, 25.05], [-6.09, 11.56, 25.21], [-9.76, 9.44, 25.14], [-6.86, 8.89, 25.21], [-5.7, 10.02, 24.82], [-8.41, 8.6, 25.87], [-0.04, 0.75, 6.7], [-2.97, 2.34, 7.32], [1.6, 8.8, 6.84], [-1.34, 1.63, 7.17], [-3.43, 3.83, 6.98], [-5.53, 6.88, 7.19], [-2.66, 6.31, 7.55], [-3.93, 7.31, 7.8], [-1.16, 6.42, 8.31], [-1.21, 1.58, 8.99], [-2.96, 4.72, 8.29], [-1.27, 4.86, 8.99], [-2.72, 2.3, 9.14], [-4.03, 7.73, 9.47], [-1.15, 7.7, 9.49], [0.17, 10.17, 9.48], [-4.15, 4.97, 9.61], [-0.03, 4.11, 9.92], [1.6, 9.36, 10.0], [-4.0, 6.41, 10.56], [-1.17, 7.4, 11.16], [-5.39, 6.51, 11.58], [-2.6, 6.5, 11.55], [-0.32, 3.87, 11.65], [1.53, 9.43, 11.72], [-1.28, 1.16, 12.03], [-0.0, 2.3, 12.3], [-0.0, 5.22, 12.68], [2.81, 9.09, 12.85], [-2.81, 6.17, 13.23], [-4.08, 5.03, 13.5], [-1.28, 5.56, 13.81], [-3.12, 7.74, 13.88], [0.22, 10.41, 13.99], [-2.59, 2.63, 14.01], [-3.97, 3.56, 14.42], [-1.17, 2.56, 15.0], [-1.17, 5.5, 15.54], [2.81, 7.97, 15.57], [-1.28, 1.03, 15.81], [-2.59, 6.32, 16.1], [-3.97, 3.87, 16.12], [-1.16, 3.87, 16.12], [-5.4, 6.32, 16.14], [1.53, 8.77, 16.43], [-0.0, 0.22, 16.67], [-3.97, 5.5, 16.7], [1.64, 10.3, 17.24], [-1.17, 3.56, 17.82], [0.22, 10.37, 18.23], [-2.59, 2.66, 18.25], [5.3, 7.74, 18.36], [-4.08, 5.56, 18.43], [-1.28, 5.03, 18.74], [-0.0, 6.17, 19.01], [-0.0, 1.35, 19.39], [-2.81, 5.22, 19.56], [-2.81, 2.3, 19.94], [1.53, 8.9, 20.21], [-1.28, 1.71, 20.51], [-3.15, 3.87, 20.6], [-5.38, 6.48, 20.68], [-2.58, 6.51, 20.67], [-3.97, 7.41, 21.08], [-1.16, 6.43, 21.66], [-1.15, 1.69, 22.23], [-2.81, 4.09, 22.27], [-1.29, 4.93, 22.52], [-2.59, 2.46, 22.86], [1.65, 7.73, 22.83], [4.45, 7.82, 22.79], [0.23, 10.19, 22.85], [-4.05, 4.8, 23.27], [-0.03, 4.12, 23.43], [1.62, 9.35, 23.41], [-4.09, 6.41, 23.92], [-1.12, 7.3, 24.4], [-5.47, 6.44, 24.86], [-2.68, 6.66, 24.91], [-0.66, 3.77, 24.95], [1.54, 9.39, 25.24], [-1.18, 1.02, 25.63], [-0.07, 2.42, 25.71], [2.73, 8.33, 25.98], [3.11, 4.45, 49.3], [-4.84, 12.84, 49.06], [-2.97, 11.55, 46.77], [-9.05, 7.03, 46.75], [-7.18, 5.74, 46.82], [-4.84, 12.84, 44.48], [-7.18, 5.74, 44.05], [-4.84, 12.84, 41.3], [-7.18, 5.74, 40.87], [-9.05, 7.03, 38.6], [-2.97, 11.55, 38.6], [-4.84, 12.84, 38.59], [-7.18, 5.74, 36.32], [-4.84, 12.84, 35.89], [3.11, 4.45, 33.14], [-4.84, 12.84, 32.71], [4.52, 6.33, 30.56], [-6.28, 10.98, 30.47], [3.09, 4.45, 30.82], [-4.78, 12.9, 28.3], [-6.78, 5.34, 26.55], [-4.37, 9.62, 49.3], [-1.1, 10.26, 49.06], [0.77, 8.97, 46.77], [-5.31, 4.45, 46.75], [-3.44, 3.16, 46.82], [-1.1, 10.26, 44.48], [-3.44, 3.16, 44.05], [-1.1, 10.26, 41.3], [-3.43, 3.16, 40.87], [-5.31, 4.45, 38.6], [0.77, 8.97, 38.6], [-1.1, 10.26, 38.59], [-3.44, 3.16, 36.32], [-1.1, 10.26, 35.89], [-4.37, 9.61, 33.14], [-1.1, 10.26, 32.71], [-2.91, 11.62, 30.45], [-2.44, 8.32, 30.42], [-4.38, 9.64, 30.29], [-0.94, 10.27, 28.26], [-2.85, 4.19, 25.6], [-0.63, 7.03, 49.3], [2.64, 7.68, 49.06], [4.52, 6.39, 46.77], [-1.57, 1.87, 46.75], [0.31, 0.58, 46.82], [2.64, 7.68, 44.48], [0.31, 0.58, 44.05], [2.65, 7.68, 41.3], [0.31, 0.58, 40.87], [-1.56, 1.87, 38.6], [4.52, 6.39, 38.6], [2.65, 7.68, 38.59], [0.31, 0.58, 36.32], [2.65, 7.68, 35.89], [-0.63, 7.03, 33.14], [2.65, 7.68, 32.71], [0.77, 8.98, 30.54], [1.24, 5.68, 30.48], [-0.61, 6.98, 30.71], [2.53, 7.61, 28.36], [0.17, 0.4, 27.99], [0.31, 0.58, 49.3], [-7.65, 8.97, 49.06], [-5.77, 7.68, 46.77], [-6.24, 10.91, 46.75], [-4.37, 9.62, 46.82], [-7.65, 8.97, 44.48], [-4.37, 9.62, 44.05], [-7.65, 8.97, 41.3], [-4.37, 9.62, 40.87], [-6.24, 10.91, 38.6], [-5.78, 7.68, 38.6], [-7.65, 8.97, 38.59], [-4.37, 9.62, 36.32], [-7.65, 8.97, 35.89], [0.31, 0.58, 33.14], [-7.64, 8.97, 32.71], [1.67, 2.53, 30.53], [-9.02, 6.99, 30.47], [0.26, 0.55, 30.47], [-7.84, 9.06, 28.28], [-4.46, 9.88, 27.9], [-7.18, 5.74, 49.3], [-3.91, 6.39, 49.06], [-2.03, 5.1, 46.77], [-2.5, 8.32, 46.75], [-0.63, 7.03, 46.82], [-3.9, 6.39, 44.48], [-0.63, 7.03, 44.05], [-3.9, 6.39, 41.3], [-0.63, 7.03, 40.87], [-2.5, 8.33, 38.6], [-2.03, 5.1, 38.6], [-3.9, 6.39, 38.59], [-0.63, 7.03, 36.32], [-3.9, 6.39, 35.89], [-7.18, 5.74, 33.14], [-3.9, 6.39, 32.71], [-5.78, 7.66, 30.42], [-5.28, 4.45, 30.45], [-7.12, 5.76, 30.76], [-3.7, 6.69, 27.98], [-0.35, 6.72, 27.21], [-3.44, 3.16, 49.3], [-0.16, 3.81, 49.06], [1.71, 2.52, 46.77], [1.24, 5.74, 46.75], [3.11, 4.45, 46.82], [-0.16, 3.81, 44.48], [3.11, 4.45, 44.05], [-0.16, 3.81, 41.3], [3.11, 4.45, 40.87], [1.24, 5.74, 38.6], [1.71, 2.52, 38.6], [-0.16, 3.81, 38.59], [3.11, 4.45, 36.32], [-0.16, 3.81, 35.89], [-3.44, 3.16, 33.14], [-0.16, 3.81, 32.71], [-2.02, 5.09, 30.45], [-1.63, 1.9, 30.49], [-3.43, 3.21, 30.8], [-0.19, 3.57, 28.12], [-7.45, 12.63, 26.66]], "relaxed_positions_A": [[-0.04, 8.5, 6.7], [-2.97, 10.08, 7.32], [-4.02, 8.8, 6.84], [-1.34, 9.38, 7.17], [-3.43, 11.58, 6.98], [-5.53, 14.63, 7.19], [-8.28, 6.31, 7.55], [-9.55, 7.31, 7.8], [-6.77, 6.42, 8.31], [-1.21, 9.33, 8.99], [-2.96, 12.46, 8.29], [-6.88, 4.86, 8.99], [-2.72, 10.05, 9.14], [-9.64, 7.73, 9.47], [-6.77, 7.7, 9.49], [-5.45, 10.17, 9.48], [-4.15, 12.72, 9.61], [-5.64, 4.11, 9.92], [-4.01, 9.36, 10.0], [-4.0, 14.16, 10.56], [-6.79, 7.4, 11.16], [-5.39, 14.25, 11.58], [-8.21, 6.5, 11.55], [-0.32, 11.62, 11.65], [-4.08, 9.43, 11.72], [-1.28, 8.9, 12.03], [-0.0, 10.05, 12.3], [-5.61, 5.22, 12.68], [-2.81, 9.09, 12.85], [-8.42, 6.17, 13.23], [-4.08, 12.77, 13.5], [-6.89, 5.56, 13.81], [-8.74, 7.74, 13.88], [-5.4, 10.41, 13.99], [-2.59, 10.37, 14.01], [-3.97, 11.3, 14.42], [-1.17, 10.3, 15.0], [-6.78, 5.5, 15.54], [-2.81, 7.97, 15.57], [-1.28, 8.77, 15.81], [-8.2, 6.32, 16.1], [-3.97, 11.62, 16.12], [-1.16, 11.62, 16.12], [-5.4, 14.07, 16.14], [-4.08, 8.77, 16.43], [-0.0, 7.97, 16.67], [-3.97, 13.24, 16.7], [-3.97, 10.3, 17.24], [-1.17, 11.3, 17.82], [-5.4, 10.37, 18.23], [-2.59, 10.41, 18.25], [-0.32, 7.74, 18.36], [-4.08, 13.3, 18.43], [-6.89, 5.03, 18.74], [-5.61, 6.17, 19.01], [-0.0, 9.09, 19.39], [-2.81, 12.97, 19.56], [-2.81, 10.05, 19.94], [-4.08, 8.9, 20.21], [-1.27, 9.44, 20.5], [-3.13, 11.62, 20.62], [-5.4, 14.28, 20.7], [-8.2, 6.49, 20.71], [-9.58, 7.43, 21.14], [-6.78, 6.37, 21.69], [-1.14, 9.38, 22.23], [-2.83, 11.84, 22.33], [-6.89, 4.87, 22.58], [-2.58, 10.17, 22.8], [-3.95, 7.67, 22.76], [-1.15, 7.74, 22.76], [-5.41, 10.04, 23.08], [-4.0, 12.68, 23.3], [-5.66, 4.05, 23.53], [-3.9, 9.27, 23.35], [-3.92, 14.27, 24.03], [-6.74, 7.38, 24.42], [-5.48, 14.1, 24.72], [-8.29, 6.91, 25.17], [-0.36, 11.46, 25.17], [-4.08, 9.28, 25.14], [-1.33, 8.64, 25.54], [-0.18, 9.94, 25.85], [-2.99, 8.13, 25.9], [-5.66, 8.5, 6.7], [-8.59, 10.08, 7.32], [-9.63, 8.8, 6.84], [-6.95, 9.38, 7.17], [2.19, 3.83, 6.98], [0.08, 6.88, 7.19], [2.95, 6.31, 7.55], [1.68, 7.31, 7.8], [4.45, 6.42, 8.31], [-6.82, 9.33, 8.99], [2.66, 4.72, 8.29], [-6.88, 12.6, 8.99], [-8.33, 10.05, 9.14], [1.59, 7.73, 9.47], [4.46, 7.7, 9.49], [0.17, 2.43, 9.48], [1.47, 4.97, 9.61], [-5.64, 11.85, 9.92], [-9.63, 9.36, 10.0], [1.62, 6.41, 10.56], [4.44, 7.4, 11.16], [0.22, 6.51, 11.58], [3.02, 6.5, 11.55], [-5.93, 11.62, 11.65], [-9.7, 9.43, 11.72], [-6.89, 8.9, 12.03], [-5.61, 10.05, 12.3], [-5.61, 12.97, 12.68], [-8.42, 9.09, 12.85], [2.81, 6.17, 13.23], [1.53, 5.03, 13.5], [-6.89, 13.3, 13.81], [2.49, 7.74, 13.88], [0.22, 2.66, 13.99], [-8.2, 10.37, 14.01], [1.64, 3.56, 14.42], [-6.78, 10.3, 15.0], [-6.78, 13.24, 15.54], [-8.42, 7.97, 15.57], [-6.89, 8.77, 15.81], [3.02, 6.32, 16.1], [1.64, 3.87, 16.12], [-6.78, 11.62, 16.12], [0.22, 6.32, 16.14], [-9.7, 8.77, 16.43], [-5.61, 7.97, 16.67], [1.64, 5.5, 16.7], [1.64, 2.56, 17.24], [-6.78, 11.3, 17.82], [0.22, 2.63, 18.23], [-8.2, 10.41, 18.25], [-5.93, 7.74, 18.36], [1.53, 5.56, 18.43], [-6.89, 12.77, 18.74], [-5.61, 13.92, 19.01], [-5.61, 9.09, 19.39], [2.81, 5.22, 19.56], [-8.42, 10.05, 19.94], [-9.7, 8.9, 20.21], [-6.87, 9.46, 20.53], [2.54, 3.89, 20.63], [0.23, 6.52, 20.69], [3.03, 6.51, 20.7], [1.64, 7.43, 21.14], [4.44, 6.48, 21.71], [-6.78, 9.36, 22.26], [2.84, 4.12, 22.34], [-6.91, 12.77, 22.66], [-8.18, 10.21, 22.83], [-9.57, 7.78, 22.83], [-6.81, 7.7, 22.74], [0.24, 2.51, 22.77], [1.55, 4.87, 23.26], [-5.68, 12.52, 23.9], [-9.62, 9.42, 23.37], [1.6, 6.43, 24.03], [4.5, 7.45, 24.48], [0.23, 6.51, 24.99], [2.97, 6.82, 25.06], [-6.1, 11.56, 25.22], [-9.76, 9.43, 25.16], [-6.86, 8.89, 25.23], [-5.7, 10.02, 24.83], [-8.39, 8.59, 25.9], [-0.04, 0.75, 6.7], [-2.97, 2.34, 7.32], [1.6, 8.8, 6.84], [-1.34, 1.63, 7.17], [-3.43, 3.83, 6.98], [-5.53, 6.88, 7.19], [-2.66, 6.31, 7.55], [-3.93, 7.31, 7.8], [-1.16, 6.42, 8.31], [-1.21, 1.58, 8.99], [-2.96, 4.72, 8.29], [-1.27, 4.86, 8.99], [-2.72, 2.3, 9.14], [-4.03, 7.73, 9.47], [-1.15, 7.7, 9.49], [0.17, 10.17, 9.48], [-4.15, 4.97, 9.61], [-0.03, 4.11, 9.92], [1.6, 9.36, 10.0], [-4.0, 6.41, 10.56], [-1.17, 7.4, 11.16], [-5.39, 6.51, 11.58], [-2.6, 6.5, 11.55], [-0.32, 3.87, 11.65], [1.53, 9.43, 11.72], [-1.28, 1.16, 12.03], [-0.0, 2.3, 12.3], [-0.0, 5.22, 12.68], [2.81, 9.09, 12.85], [-2.81, 6.17, 13.23], [-4.08, 5.03, 13.5], [-1.28, 5.56, 13.81], [-3.12, 7.74, 13.88], [0.22, 10.41, 13.99], [-2.59, 2.63, 14.01], [-3.97, 3.56, 14.42], [-1.17, 2.56, 15.0], [-1.17, 5.5, 15.54], [2.81, 7.97, 15.57], [-1.28, 1.03, 15.81], [-2.59, 6.32, 16.1], [-3.97, 3.87, 16.12], [-1.16, 3.87, 16.12], [-5.4, 6.32, 16.14], [1.53, 8.77, 16.43], [-0.0, 0.22, 16.67], [-3.97, 5.5, 16.7], [1.64, 10.3, 17.24], [-1.17, 3.56, 17.82], [0.22, 10.37, 18.23], [-2.59, 2.66, 18.25], [5.3, 7.74, 18.36], [-4.08, 5.56, 18.43], [-1.28, 5.03, 18.74], [-0.0, 6.17, 19.01], [-0.0, 1.35, 19.39], [-2.81, 5.22, 19.56], [-2.81, 2.3, 19.94], [1.53, 8.9, 20.21], [-1.28, 1.71, 20.51], [-3.14, 3.87, 20.6], [-5.38, 6.49, 20.69], [-2.58, 6.51, 20.67], [-3.97, 7.41, 21.08], [-1.17, 6.43, 21.67], [-1.16, 1.68, 22.24], [-2.82, 4.08, 22.28], [-1.3, 4.93, 22.52], [-2.6, 2.45, 22.85], [1.64, 7.73, 22.84], [4.45, 7.82, 22.8], [0.22, 10.19, 22.86], [-4.05, 4.8, 23.28], [-0.04, 4.12, 23.45], [1.61, 9.35, 23.43], [-4.09, 6.41, 23.94], [-1.11, 7.3, 24.42], [-5.47, 6.43, 24.88], [-2.68, 6.66, 24.93], [-0.67, 3.77, 24.97], [1.52, 9.39, 25.26], [-1.18, 1.04, 25.63], [-0.08, 2.43, 25.75], [2.73, 8.34, 26.0], [3.14, 4.46, 49.34], [-4.82, 12.85, 49.1], [-2.94, 11.56, 46.81], [-9.03, 7.04, 46.8], [-7.15, 5.75, 46.87], [-4.82, 12.85, 44.52], [-7.15, 5.75, 44.1], [-4.81, 12.85, 41.34], [-7.15, 5.75, 40.92], [-9.02, 7.04, 38.64], [-2.95, 11.56, 38.64], [-4.82, 12.85, 38.64], [-7.16, 5.75, 36.36], [-4.82, 12.85, 35.94], [3.14, 4.46, 33.18], [-4.81, 12.85, 32.76], [4.53, 6.34, 30.6], [-6.25, 10.98, 30.51], [3.11, 4.45, 30.85], [-4.74, 12.91, 28.35], [-6.77, 5.34, 26.59], [-4.35, 9.62, 49.34], [-1.08, 10.27, 49.1], [0.8, 8.97, 46.81], [-5.28, 4.46, 46.8], [-3.41, 3.17, 46.87], [-1.07, 10.27, 44.52], [-3.41, 3.17, 44.1], [-1.07, 10.27, 41.34], [-3.41, 3.17, 40.92], [-5.28, 4.46, 38.64], [0.8, 8.98, 38.64], [-1.07, 10.27, 38.64], [-3.41, 3.17, 36.36], [-1.07, 10.27, 35.94], [-4.35, 9.62, 33.18], [-1.07, 10.27, 32.76], [-2.89, 11.62, 30.5], [-2.41, 8.33, 30.47], [-4.36, 9.65, 30.33], [-0.89, 10.28, 28.3], [-2.85, 4.22, 25.68], [-0.6, 7.04, 49.34], [2.67, 7.69, 49.1], [4.54, 6.39, 46.81], [-1.54, 1.88, 46.8], [0.33, 0.59, 46.87], [2.67, 7.68, 44.52], [0.33, 0.59, 44.1], [2.67, 7.68, 41.34], [0.33, 0.59, 40.92], [-1.54, 1.88, 38.64], [4.54, 6.39, 38.64], [2.67, 7.69, 38.64], [0.33, 0.59, 36.36], [2.67, 7.68, 35.94], [-0.6, 7.04, 33.18], [2.67, 7.68, 32.76], [0.8, 8.99, 30.6], [1.26, 5.7, 30.52], [-0.59, 6.99, 30.75], [2.58, 7.65, 28.4], [0.21, 0.41, 28.09], [0.33, 0.59, 49.34], [-7.62, 8.98, 49.1], [-5.75, 7.68, 46.81], [-6.22, 10.91, 46.8], [-4.35, 9.62, 46.87], [-7.62, 8.98, 44.52], [-4.35, 9.62, 44.1], [-7.62, 8.97, 41.34], [-4.35, 9.62, 40.92], [-6.22, 10.91, 38.64], [-5.75, 7.68, 38.64], [-7.62, 8.98, 38.64], [-4.35, 9.62, 36.36], [-7.62, 8.98, 35.94], [0.33, 0.59, 33.18], [-7.62, 8.98, 32.76], [1.72, 2.54, 30.56], [-9.0, 6.99, 30.55], [0.27, 0.55, 30.51], [-7.79, 8.94, 28.33], [-4.44, 9.89, 27.95], [-7.15, 5.75, 49.34], [-3.88, 6.39, 49.1], [-2.01, 5.1, 46.81], [-2.48, 8.33, 46.8], [-0.61, 7.04, 46.87], [-3.88, 6.39, 44.52], [-0.61, 7.04, 44.1], [-3.88, 6.39, 41.34], [-0.6, 7.04, 40.92], [-2.48, 8.33, 38.64], [-2.01, 5.1, 38.64], [-3.88, 6.4, 38.64], [-0.61, 7.04, 36.36], [-3.88, 6.39, 35.94], [-7.15, 5.75, 33.18], [-3.88, 6.39, 32.76], [-5.75, 7.66, 30.47], [-5.25, 4.46, 30.5], [-7.09, 5.76, 30.82], [-3.66, 6.71, 28.03], [-0.32, 6.75, 27.25], [-3.41, 3.17, 49.34], [-0.14, 3.81, 49.1], [1.73, 2.52, 46.81], [1.27, 5.75, 46.8], [3.14, 4.46, 46.87], [-0.14, 3.81, 44.52], [3.14, 4.46, 44.1], [-0.14, 3.81, 41.34], [3.14, 4.46, 40.92], [1.27, 5.75, 38.64], [1.73, 2.52, 38.64], [-0.14, 3.81, 38.64], [3.14, 4.46, 36.36], [-0.14, 3.81, 35.94], [-3.41, 3.17, 33.18], [-0.14, 3.81, 32.76], [-2.0, 5.1, 30.49], [-1.6, 1.91, 30.55], [-3.4, 3.22, 30.86], [-0.15, 3.58, 28.15], [-7.38, 12.71, 26.69]], "largest_force_eV_per_A": 0.043}, "notes_on_the_results": {"warnings": ["Alone, the slab of Si₃N₄ has states deep in its gap, as a face that isn't fully reconstructed does. Its bare levels, the dipole and the work may therefore be far from a real surface's, and so may the line-up where the crystals hardly bond.", "The joined cell has rearranged, moving an atom of Ca in Ca₄Sb₂O by 2.4 Å, and another search could end elsewhere.", "The crystals have begun to react or mix, and the values include that. These atoms have lost at least half of their shortest bonds to their own crystal, and are bonded to the other: 4 Ca of Ca₄Sb₂O (from O to N)."]}, "run_times": ["structure search with the learned potential PET-MAD and D3 (378 atoms): 2,180 s on 16 vCPUs (AMD EPYC).", "r²SCAN+rVV10 potentials and edges of a bulk crystal in our DFT code, 2 runs (7 to 28 atoms): 8 to 9 s each on 16 vCPUs (AMD EPYC).", "HSE06 band edges of a bulk crystal in our DFT code, 2 runs (7 to 28 atoms): 9 to 12 s each on 16 vCPUs (AMD EPYC).", "r²SCAN+rVV10 relaxation of a slab in our DFT code, 5 runs (126 to 378 atoms): 112 to 1,671 s each on 16 vCPUs (Intel Xeon).", "r²SCAN+rVV10 single point of a slab in our DFT code, 5 runs (126 to 378 atoms): 102 to 699 s each on 16 vCPUs (Intel Xeon)."]}